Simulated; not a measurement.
{"film": "amorphous InGaZnO₄ of low density (5.24 g/cm³)", "defect": "an oxygen vacancy", "series": "Oxygen vacancies in amorphous InGaZnO₄ of low density (5.24 g/cm³), from site to site", "method": "Plane-wave PAW DFT in our DFT code, at the one k-point (¼, ¼, ¼) and at the film's own fixed lattice. r²SCAN found the structures, with the middle of a smooth cutoff at 330 eV in the searches and then at 540 eV. HSE06, DD-PBE0 and HISS are single points at those structures, at 510 eV. DD-PBE0 has 1/ε∞ = 0.307 of exact exchange, by the film's calculated ε∞, and HISS is a double range-separated hybrid. An even number of electrons was relaxed without spin, and then tested for a lower magnetic state in r²SCAN, but in the hybrids only at saddles with a narrow gap. \"HSE06, relaxed\" is no single point, but has each structure converged again in HSE06. At each charge DFT relaxed starting structures about the site, and for a full shell that stayed there a learned potential proposed more. The lowest form at the site was taken, which needn't be the lowest in the cell. Where hops were searched, it then settled, step by step, into any lower minimum that it reaches with its electrons kept, either over less than 0.2 eV or, if that minimum is no hop away, by a way no higher than its lowest hop. Values are for the settled form unless they say otherwise. A vacancy lies at that O site of the perfect film which is left over when all O are matched to those by the least movement, so it can move while trapped electrons stay on some of the same metals. An ionised one often settles at another site, and its main level then includes that move. Annealing, which wasn't done, would let an ionised one find lower sites and the glass close up further about it, and so raise its levels. A hop moves an O or H by over 1.5 Å to another site, or changes what an H is bonded to. It keeps any trapped electrons at every minimum and saddle on its way, and in r²SCAN has a barrier back of at least 0.15 eV. Its barrier is r²SCAN's highest saddle over the start, with no zero-point energy or correction for images. Where it has several, those within 0.1 eV of that one were tested too, and some lower ones, as where its prefactor is large. Its rate adds the waiting time over any of them that lengthens the wait by a quarter or more in some method. An untested one may still be the slowest. A rate is along that one way, and counts no time in any minimum but the start. A hop's end may fall further. A single hop may be undone, so these aren't the activation energies of diffusion. Climbing-image nudged elastic bands (NEBs) ran towards the likeliest neighbouring minima. A saddle was sought at each hump, and any that converged was relaxed down both sides, until saddles, or NEBs with no hump, joined the two ends, or a few rounds had run. The lowest hops found are given, with each sort of end in turn. Rates are from harmonic transition-state theory with quantum modes and no thermal expansion, times Skodje and Truhlar's tunnelling factor for a parabolic barrier. A prefactor is one saddle's rate divided by exp(−barrier/kT), so it includes the zero-point energy, which the barrier leaves out. Every method's rate has r²SCAN's prefactor, in which any other mode within 15 cm⁻¹ of zero counts as 15. The modes are the whole cell's, at the lower cutoff. Structures and charges are r²SCAN's. In, Ga and Zn count as bonded to O within 2.65, 2.35 and 2.5 Å, and to H within 2.45, 2.2 and 2.25. A bond to O is broken or made if it passes that by 0.15 Å on both sides. Coordinates are in Å from the O, the vacant site, the H or the middle of two H.", "film's_making": "The film is modelled by 8 cubic, periodic and stoichiometric cells of 168 atoms, with no surface and no hydrogen of their own. A learned potential cooled each from a melt, at 10 K/ps from 1,900 to 700 K, in a swollen box that it then released, which left it less dense, with wider voids. r²SCAN relaxed the cells to zero pressure, though a cube keeps a shear stress of about 1 GPa, and aged them: it put a vacancy (neutral, and +2) or a proton at each O, or a hydride beside each metal atom, relaxed, undid that and relaxed again, and kept any form that was over 0.04 eV lower with no O–O or metal–metal bond. A wider search can still find lower ones. A sputtered or ALD film isn't made so, and its structure may differ.", "known_errors": "At 34 sites r²SCAN's search was repeated with twice the effort and another seed. Of their 50 lowest barriers, 37 stayed within 0.05 eV. The rest moved by a median of 24%, and three several-fold, mostly as the defect began in another form. At the full cutoff and with opposite finite differences, 12 hops' r²SCAN prefactors moved by 0.08 of a decade (root mean square; 20%), but the harmonic approximation itself wasn't tested. Converged again in cells eight times as large, in r²SCAN at the lower cutoff, 61 barriers moved by 0.10 eV (root mean square; 12% of their mean), and most where the defect rearranges the film widely. Nine more had saddles whose filled level lay over r²SCAN's conduction edge or within 0.3 eV of it, and at least four of those ionised. Even with their electrons kept at the defect, the nine fell by 25% on average (17% in HSE06 at those structures), and two by over 75%. At the same structures, 31 r²SCAN barriers differed in VASP by 0.05 eV (root mean square; 6%). Against the RPA at the same structures, 36 barriers of defects with H were on average 12% lower in r²SCAN, and 7 to 8% in HSE06 and DD-PBE0, while HISS's scattered by 12%. For 24 of bare vacancies, the root mean square difference was 5% in HSE06 and DD-PBE0, 10% in r²SCAN and 14% in HISS. ", "lab_check": "We found no measured barrier or rate that is known to be this defect's, so these values are unchecked. Models of films' anneals and transistors' drift that were built on like calculations have missed their tests against measurements.", "cell": {"atoms": "In24 Ga24 Zn24 O96", "side_Å": 13.43, "film's_density_g/cm³": 5.24}, "site": "cell 1, site 125 (GaZn2), an O that was chosen at random, apart from its cell's others", "charges": [{"charge": "+2", "start": {"vacant_O_site_in_the_perfect_film": {"its_metals_(and_how_many_O_each_has)": "Ga at 1.81 Å (4 O), Zn at 1.92 Å (3 O), Zn at 1.93 Å (4 O)", "Bader_charge_e": -1.28, "electron's_potential_energy_over_the_mean_at_O_eV": -0.0}}, "search": "10 relaxations at neighbouring places, 36 NEBs and 38 saddles", "hops": [{"hop": "the vacancy moves", "saddles_on_the_way": 5, "film's_change": {"furthest_move": "O by 2.09 Å", "move_over_0.5_Å": "10 O, 3 Zn, 1 Ga and 2 In", "bonds_broken": "4 In–O, 2 Ga–O and 2 Zn–O", "bonds_made": "3 In–O, 2 Ga–O and 3 Zn–O"}, "saddle": {"its_unstable_mode_moves_most": "O", "moving_O's_metals": "Ga at 2.00 Å (4 O), Zn at 2.06 Å (4 O), Zn at 2.08 Å (4 O), In at 2.48 Å (6 O)", "atoms_within_3.5_Å_of_the_moving_O_xyz": "O 0.00 0.00 0.00; Ga 0.79 -0.49 -1.77; Zn -1.41 -1.49 0.15; Zn 1.98 0.07 0.65; Ga -0.21 2.12 1.24; In -1.51 1.45 -1.33; O 2.24 0.62 -1.29; O -2.67 -0.06 -0.14; O 1.59 2.03 0.93; O -0.68 -0.06 -2.77; O -0.48 -3.01 -0.55; O 0.13 2.74 -1.66; O -1.67 2.81 0.45; O 0.64 -2.44 2.36", "imaginary_wavenumber_cm⁻¹": 93}, "end": {"metals_about_the_emptied_site": "InGaZn2"}, "end_over_the_start_eV": {"r²SCAN": -1.09, "HSE06": -1.16, "DD-PBE0": -1.24, "HISS": -1.38, "HSE06, relaxed": -1.15}, "barrier_eV": {"r²SCAN": 0.86, "HSE06": 0.85, "DD-PBE0": 0.76, "HISS": 0.62, "HSE06, relaxed": 0.86}, "barrier's_range_across_methods": {"eV": 0.24, "percent_of_their_mean": 30}, "zero-point_change_eV": 0.05, "rates": {"100 °C": {"prefactor_THz": 0.74, "log10_of_the_rate_per_second": {"r²SCAN": 0.3, "HSE06": 0.4, "DD-PBE0": 1.6, "HISS": 3.4, "HSE06, relaxed": 0.3}, "range_in_decades": 3.2}, "250 °C": {"prefactor_THz": 1.1, "log10_of_the_rate_per_second": {"r²SCAN": 3.8, "HSE06": 3.9, "DD-PBE0": 4.7, "HISS": 6.0, "HSE06, relaxed": 3.8}, "range_in_decades": 2.3}, "400 °C": {"prefactor_THz": 1.3, "log10_of_the_rate_per_second": {"r²SCAN": 5.7, "HSE06": 5.8, "DD-PBE0": 6.4, "HISS": 7.4, "HSE06, relaxed": 5.7}, "range_in_decades": 1.8}}}, {"hop": "the vacancy moves", "saddles_on_the_way": 8, "at_the_highest": "a rearrangement on the way", "film's_change": {"furthest_move": "Zn by 1.83 Å", "move_over_0.5_Å": "6 Zn, 1 Ga, 15 O and 3 In", "bonds_broken": "5 In–O, 1 Ga–O and 3 Zn–O", "bonds_made": "2 In–O, 2 Ga–O and 5 Zn–O"}, "saddle": {"its_unstable_mode_moves_most": "O", "moving_O's_metals": "Zn at 1.85 Å (3 O), Zn at 2.13 Å (5 O), In at 2.34 Å (5 O)", "atoms_within_3.5_Å_of_the_moving_O_xyz": "O 0.00 0.00 0.00; Zn -1.39 -1.04 0.64; Zn 1.08 0.28 -1.81; In 1.80 -1.31 0.72; Ga -0.71 2.27 -0.63; O 0.97 2.31 -1.39; O 2.45 -0.96 -1.27; O -0.59 -0.04 -2.95; O -0.21 3.01 0.91; O -2.30 -2.22 -0.68", "imaginary_wavenumber_cm⁻¹": 144}, "end": {"metals_about_the_emptied_site": "In2Zn"}, "end_over_the_start_eV": {"r²SCAN": -0.38, "HSE06": -0.35, "DD-PBE0": -0.36, "HISS": -0.39, "HSE06, relaxed": -0.36}, "barrier_eV": {"r²SCAN": 0.95, "HSE06": 0.98, "DD-PBE0": 0.99, "HISS": 1.02, "HSE06, relaxed": 0.98}, "barrier's_range_across_methods": {"eV": 0.07, "percent_of_their_mean": 7}, "zero-point_change_eV": 0.0, "other_saddles_that_slow_it": [{"over_r²SCAN's_highest_eV": {"r²SCAN": -0.07, "HSE06": -0.15, "DD-PBE0": -0.24, "HISS": -0.4}, "imaginary_wavenumber_cm⁻¹": 103, "zero-point_change_eV": 0.06, "prefactor_THz": {"100 °C": 0.57, "250 °C": 0.91, "400 °C": 1.1}}], "rates": {"100 °C": {"prefactor_THz": 1.2, "log10_of_the_rate_per_second": {"r²SCAN": -0.8, "HSE06": -1.1, "DD-PBE0": -1.2, "HISS": -1.7, "HSE06, relaxed": -1.1}, "range_in_decades": 0.9}, "250 °C": {"prefactor_THz": 1.3, "log10_of_the_rate_per_second": {"r²SCAN": 2.9, "HSE06": 2.7, "DD-PBE0": 2.6, "HISS": 2.3, "HSE06, relaxed": 2.7}, "range_in_decades": 0.6}, "400 °C": {"prefactor_THz": 1.3, "log10_of_the_rate_per_second": {"r²SCAN": 4.9, "HSE06": 4.8, "DD-PBE0": 4.7, "HISS": 4.5, "HSE06, relaxed": 4.8}, "range_in_decades": 0.4}}, "notes": ["Its rates count the other saddle given too, while the barrier and the prefactor beside them are those of r²SCAN's highest alone. A height over it is from single points at both saddles, as the search left them, with spin tested only at a narrow gap. Relaxed HSE06 takes HSE06's."]}, {"hop": "the vacancy moves", "saddles_on_the_way": 6, "film's_change": {"furthest_move": "O by 1.82 Å", "move_over_0.5_Å": "12 O, 1 Ga, 4 Zn and 1 In", "bonds_broken": "4 In–O, 2 Ga–O and 4 Zn–O", "bonds_made": "2 In–O, 2 Ga–O and 4 Zn–O"}, "saddle": {"its_unstable_mode_moves_most": "O", "moving_O's_metals": "Zn at 1.93 Å (3 O), Zn at 2.09 Å (4 O), In at 2.15 Å (6 O)", "atoms_within_3.5_Å_of_the_moving_O_xyz": "O 0.00 0.00 0.00; Zn -1.31 -0.60 1.28; Zn 0.92 -1.87 -0.17; In 0.82 1.07 -1.68; Ga 1.59 1.78 1.04; O 2.31 -0.75 -0.94; Zn -1.65 -0.45 -1.98; O -0.18 -2.21 1.51; O 0.47 2.71 0.04; O -0.98 1.19 -2.65; O -3.21 -0.85 -1.09", "imaginary_wavenumber_cm⁻¹": 185}, "end": {"metals_about_the_emptied_site": "InZn3"}, "end_over_the_start_eV": {"r²SCAN": 0.36, "HSE06": 0.25, "DD-PBE0": 0.2, "HISS": 0.13, "HSE06, relaxed": 0.25}, "barrier_eV": {"r²SCAN": 1.0, "HSE06": 0.91, "DD-PBE0": 0.86, "HISS": 0.78, "HSE06, relaxed": 0.91}, "barrier's_range_across_methods": {"eV": 0.22, "percent_of_their_mean": 24}, "zero-point_change_eV": 0.02, "rates": {"100 °C": {"prefactor_THz": 8.6, "log10_of_the_rate_per_second": {"r²SCAN": -0.5, "HSE06": 0.6, "DD-PBE0": 1.3, "HISS": 2.4, "HSE06, relaxed": 0.6}, "range_in_decades": 2.9}, "250 °C": {"prefactor_THz": 11.0, "log10_of_the_rate_per_second": {"r²SCAN": 3.4, "HSE06": 4.3, "DD-PBE0": 4.8, "HISS": 5.5, "HSE06, relaxed": 4.3}, "range_in_decades": 2.1}, "400 °C": {"prefactor_THz": 13.0, "log10_of_the_rate_per_second": {"r²SCAN": 5.6, "HSE06": 6.3, "DD-PBE0": 6.7, "HISS": 7.3, "HSE06, relaxed": 6.3}, "range_in_decades": 1.6}}}]}, {"charge": "0", "start": {"vacant_O_site_in_the_perfect_film": {"its_metals_(and_how_many_O_each_has)": "Ga at 1.81 Å (4 O), Zn at 1.92 Å (3 O), Zn at 1.93 Å (4 O)", "Bader_charge_e": -1.28, "electron's_potential_energy_over_the_mean_at_O_eV": -0.0}, "trapped_electrons": {"of_the_highest_filled_level": "Ga with 3 O has 27% (and gains 0.85 e), Zn with 3 O has 17% (and gains 0.32 e)", "closest_of_those_metals": "Ga–Zn at 2.75 Å, against 3.49 in the perfect film"}}, "search": "11 relaxations at neighbouring places, 21 NEBs and 26 saddles", "ionising": "It can give electrons to the conduction band. In r²SCAN the lowest such way found has its top 1.10 eV over the start. That is only an upper bound, and has no rate, since the band lies well over its true edge at this k-point.", "hops": [{"hop": "the vacancy moves", "saddles_on_the_way": 2, "at_the_highest": "a rearrangement on the way", "film's_change": {"furthest_move": "O by 2.16 Å", "move_over_0.5_Å": "10 O, 2 In, 1 Zn and 3 Ga", "bonds_broken": "4 In–O, 2 Ga–O and 1 Zn–O", "bonds_made": "4 In–O, 2 Ga–O and 2 Zn–O"}, "saddle": {"its_unstable_mode_moves_most": "O", "moving_O's_metals": "Zn at 1.88 Å (3 O), Zn at 1.97 Å (4 O), Ga at 2.22 Å (5 O), In at 2.45 Å (5 O)", "atoms_within_3.5_Å_of_the_moving_O_xyz": "O 0.00 0.00 0.00; Zn 0.08 -1.11 -1.52; Zn -1.43 1.16 0.69; Ga 0.85 1.82 -0.96; In 0.13 -1.11 2.18; O 0.06 2.54 0.64; O -1.62 0.13 2.35; O 2.20 0.84 -1.83; O -0.29 -0.29 -3.18; O 0.78 -2.83 -1.47; O 0.95 0.58 3.14; O -0.38 2.56 -2.15; O 0.78 -2.98 1.59; Ga -1.42 1.14 -2.95", "imaginary_wavenumber_cm⁻¹": 91}, "end": {"trapped_electrons": {"of_the_highest_filled_level": "In with 4 O has 40% (and gains 0.89 e)"}, "metals_about_the_emptied_site": "InGaZn2"}, "end_over_the_start_eV": {"r²SCAN": -0.86, "HSE06": -0.75, "DD-PBE0": -0.73, "HISS": -0.76, "HSE06, relaxed": -0.8}, "barrier_eV": {"r²SCAN": 0.63, "HSE06": 0.73, "DD-PBE0": 0.79, "HISS": 0.94, "HSE06, relaxed": 0.73}, "barrier's_range_across_methods": {"eV": 0.31, "percent_of_their_mean": 40}, "zero-point_change_eV": -0.06, "rates": {"100 °C": {"prefactor_THz": 23.0, "log10_of_the_rate_per_second": {"r²SCAN": 4.9, "HSE06": 3.5, "DD-PBE0": 2.7, "HISS": 0.7, "HSE06, relaxed": 3.5}, "range_in_decades": 4.2}, "250 °C": {"prefactor_THz": 18.0, "log10_of_the_rate_per_second": {"r²SCAN": 7.2, "HSE06": 6.2, "DD-PBE0": 5.6, "HISS": 4.2, "HSE06, relaxed": 6.2}, "range_in_decades": 3.0}, "400 °C": {"prefactor_THz": 16.0, "log10_of_the_rate_per_second": {"r²SCAN": 8.5, "HSE06": 7.8, "DD-PBE0": 7.3, "HISS": 6.2, "HSE06, relaxed": 7.8}, "range_in_decades": 2.3}}}]}], "note_on_the_runs": "A run of rough relaxations has up to four, with the time of all and the steps of the longest.", "run_times": ["rough r²SCAN relaxations of a search, in our DFT code, 6 runs (167 atoms): 171 to 601 s each on 8 vCPUs (AMD EPYC).", "rough r²SCAN bands, with their saddles and descents, in our DFT code, 57 runs (167 atoms): 170 to 3,183 s each on 8 vCPUs (AMD EPYC, Intel Xeon).", "r²SCAN saddle search and single point, in our DFT code, 5 runs (167 atoms): 301 to 391 s each on 8 vCPUs (AMD EPYC, Intel Xeon).", "single points in HSE06, DD-PBE0, HISS, with the search for lower states, in our DFT code, 8 runs (167 atoms): 40 to 60 s each on one H200.", "HSE06 saddle search and single point, in our DFT code, 4 runs (167 atoms): 34 to 41 s each on one H200.", "r²SCAN relaxation and single point, in our DFT code, 4 runs (167 atoms): 242 to 338 s each on 8 vCPUs (AMD EPYC).", "HSE06 relaxation and single point, in our DFT code, 3 runs (167 atoms): 27 to 31 s each on one H200.", "the whole cell's rough r²SCAN force constants, by finite differences, in our DFT code, 6 runs (167 atoms): 157 to 196 s each on one H200.", "HSE06 relaxation and single point, in our DFT code (167 atoms): 22 s on one H100.", "the whole cell's rough r²SCAN force constants, by finite differences, in our DFT code, 3 runs (167 atoms): 188 to 206 s each on one H100.", "single points in r²SCAN, HSE06, DD-PBE0, HISS, with the search for lower states, in our DFT code, 5 runs (167 atoms): 41 to 70 s each on one H100."]}